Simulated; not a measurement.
{"step": "C–H → H in one of that atom's back bonds", "site": "a dangling bond on C, backed by three Si", "place": "0.8 Å into the 4H-SiC from interface 2, the C face, (000-1), of 4H-SiC under SiO₂", "stack": "SiO₂ on the polar faces of 4H-SiC", "series": ["H that leaves one passivated site, to end in a back bond (at H187, a dangling bond on C, backed by three Si) in a stack of SiO₂ on the polar faces of 4H-SiC, by the charge", "the step X–H → H in one of that atom's back bonds (X is the site's own atom), at the dangling bonds in a stack of SiO₂ on the polar faces of 4H-SiC"], "model": "The clean cell has 282 atoms and is 11.1 × 11.1 Å in the plane. It repeats 15 Å of 4H-SiC and 11 Å of amorphous SiO₂, with no vacuum. In the plane the 4H-SiC has r²SCAN's lattice constant (a = 3.078 Å). The film is one small, fully bonded network of about 2.2 g/cm³, which stands in for the glass. Interface 1 has 11 Si–O bonds to the film, with one C adatom on three Si. Interface 2 has eight C–Si and three C–O bonds to the film. The cell is one of 48 networks that were annealed by switching bonds under a model of springs, with eight H atoms on chosen sorts of site. The learned potential PET-MAD relaxed the lowest, and r²SCAN chose among eight for a low energy, a clean gap, a small field in the channel and a usual density. The cell was aged until 47 anneals and pushes with PET-MAD proposed nothing that r²SCAN put 0.01 eV lower. r²SCAN then relaxed its atoms and its period. A real interface has many local structures, and this is only one.", "method": "Plane-wave PAW DFT, with waves that fade out about a cutoff of 510 eV and end at 561, the one k-point (¼, ¼, ¼) and 0.01 eV of Gaussian smearing. A model of springs sketched routes for this step, with its possible partners and the sides from which they meet. PET-MAD and another learned potential followed those, and proposed 3 routes. The meta-GGA r²SCAN took a single point at each one's top, and relaxed the ends of each, with all atoms free in a fixed lattice.", "no_result": "No barrier could be calculated, as no route that was tried had both two stable ends and a converged band.", "each_route_in_r²SCAN": ["Its end relaxed to the start's bonds, or most of the way.", "Its end relaxed to the start's bonds, or most of the way.", "Its end relaxed to the start's bonds, or most of the way."], "what_one_route's_ends_relaxed_to_in_r²SCAN": {"start": [{"atom": "H283", "bonds_angstrom": {"C2": 1.099}}, {"atom": "C2", "bonds_angstrom": {"H283": 1.099, "Si17": 1.86, "Si19": 1.876, "Si16": 1.878}, "bond_angles_degrees": [106.1, 108.6, 108.7, 108.8, 112.1, 112.3]}, {"atom": "Si17", "bonds_angstrom": {"C2": 1.86, "C13": 1.868, "C3": 1.879, "C32": 1.88}, "bond_angles_degrees": [108.9, 109.3, 109.4, 109.5, 109.8, 109.9]}], "end": [{"atom": "H283", "bonds_angstrom": {"C2": 1.099}}, {"atom": "C2", "bonds_angstrom": {"H283": 1.099, "Si17": 1.86, "Si19": 1.876, "Si16": 1.878}, "bond_angles_degrees": [106.1, 108.6, 108.8, 108.8, 112.1, 112.3]}, {"atom": "Si17", "bonds_angstrom": {"C2": 1.86, "C13": 1.868, "C3": 1.879, "C32": 1.88}, "bond_angles_degrees": [108.9, 109.3, 109.4, 109.5, 109.8, 109.9]}]}, "run_times": ["r²SCAN relaxation (282 atoms): 48 s on 16 vCPUs (AMD EPYC).", "r²SCAN single point with a search for lower states in the DFT code (282 atoms): 100 s on 16 vCPUs (AMD EPYC).", "sketches of the reaction's routes from a model of springs: 4 s on 2 vCPUs (AMD EPYC).", "searches for saddles and their ends with a learned potential, and not DFT (282 atoms): 9 s on one shared H100.", "search of the reaction's routes with the learned potential PET-MAD (282 atoms): 1,089 s on 16 vCPUs (AMD EPYC).", "r²SCAN single point, 3 runs (282 atoms): 49 to 78 s each on 16 vCPUs (AMD EPYC 9755, Intel Xeon 6975P-C, Intel Xeon Platinum 8488C).", "r²SCAN relaxation of a reaction's end in the DFT code, 6 runs (282 atoms): 43 to 236 s each on 16 vCPUs (AMD EPYC, AMD EPYC 9R45, Intel Xeon, Intel Xeon 6975P-C)."]}